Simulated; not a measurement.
{"material": "I4/mcm BaTe₂(101) on P-4m2 AlInAs₂(100) [zincblende (110)]", "family": "junctions of semiconductors and insulators", "design": {"substrate": "AlInAs2", "film": "BaTe2", "fit": 1}, "method": "One abrupt interface between two stoichiometric slabs in vacuum, at 0 K, with the film strained to the substrate. Indices are on the axes of each space group's standard setting. Each crystal was relaxed beforehand in r²SCAN+rVV10 in VASP. The learned potential PET-MAD ranked its faces and endings, and with D3 chose the arrangement, and but for magnetic metals and some other magnets set the film's thinning and inner displacements and each slab's far face, which DFT holds as they are. r²SCAN+rVV10 in our DFT code (PAW, 480 eV, dipole correction) relaxed up to 6 Å on each side of the interface, and the same atoms of each slab alone, for up to three pairs of endings. The values are those of the pair with the highest work of separation less the cost of its two cuts, which is the potential's less what the bare slabs gain in DFT. Band edges are those of the unstrained bulk crystals in HSE06, plus any spin–orbit shift from r²SCAN in VASP, lined up by the atoms' potentials in each slab's middle, and followed to the interface along any field there.", "check_against_measurements": {"summary": "The valence offsets were compared with published measurements on 103 pairs, whatever face was measured, and the conduction offsets on 40, many of them derived from measured gaps. They were 0.91 and 0.93 eV off (root mean square). Half of the valence offsets were within 0.38 eV, but 19 missed by over 1 eV, and the worst by 3.9 eV. Sorted afterwards, those with a face that is said to be made neutral by a partly filled plane, or with a warning of a field, did no better than predicting no change, and those with a gap of over 6 eV were about 1.2 eV off. The work and the dipole are unchecked. About a fifth of the library was added after this comparison: most of its magnets, ordered alloys and semimetals, every crystal of over 24 atoms, and those with Pr, Nd or a noble gas.", "properties": {"valence offset": {"bar": "missed, with a mean error in a change of 0.92 eV, against a bar of 0.35 and 1.76 for predicting no change", "least_change_taken_as_resolved": "0.95 eV"}, "conduction offset": {"bar": "missed, with a mean error in a change of 0.70 eV, against a bar of 0.35 and 1.42 for predicting no change", "least_change_taken_as_resolved": "0.95 eV"}}}, "warnings": ["Under this face, AlInAs₂'s ordered cell has planes with unlike shares of In and Al, where a random alloy's are alike. So its bare levels and the values belong to this ordering and ending, and needn't be the alloy's.", "AlInAs₂ is a small ordered cell, which stands for a crystal whose mixed atoms are usually disordered. Its gap and band edges may differ from a random one's by a few tenths of an eV.", "Nothing tests how far the two crystals would react in time, or whether this interface could be grown. Other faces, endings or oxygen contents can give very different values."], "caution": "Some of these results are doubtful; see the notes after them.", "substrate": {"formula": "AlInAs2", "space_group": "P-4m2", "lattice_lengths_A": [4.14, 4.14, 5.898], "face": "(100)", "cells_in_the_ending": 1, "outer_planes_before_relaxing": "AlAs, InAs at 2.1 Å", "on_the_relaxed_bare_face": "each element's outermost atom lies at a depth of 0.0 Å for As, 0.8 Å for Al and 2.2 Å for In", "hse06_gap_eV": 1.4, "r2scan_rvv10_gap_without_spin_orbit_coupling_eV": 1.22, "spin_orbit_coupling_included": true, "bare_ionisation_energy_eV": 5.44, "bare_electron_affinity_eV": 4.05}, "film": {"formula": "BaTe2", "space_group": "I4/mcm", "lattice_lengths_A": [7.206, 7.206, 8.941], "face": "(101)", "cells_in_the_ending": 1, "outer_planes_before_relaxing": "Te, Ba at 0.6 Å, Te at 1.3 Å, Te at 2.8 Å", "on_the_relaxed_bare_face": "each element's outermost atom lies at a depth of 0.0 Å for Te and 0.7 Å for Ba", "note": "The lattice lengths are the unstrained crystal's, and the bare levels the strained film's.", "hse06_gap_eV": 1.08, "r2scan_rvv10_gap_without_spin_orbit_coupling_eV": 0.75, "spin_orbit_coupling_included": true, "bare_ionisation_energy_eV": 4.57, "bare_electron_affinity_eV": 3.49}, "fit": "3 cells of BaTe₂(101) on 5 of AlInAs₂(100), with [010] along [011], in 122.1 Å² and 192 atoms; the film is strained by +2.5% and −4.0% in the plane and +0.9% along its normal", "values": {"valence_offset_eV": 0.26, "conduction_offset_eV": -0.06, "work_of_separation_J_per_m2": 0.76, "shortest_distance_across_A": 2.58, "interface_dipole_eV": -0.61, "alignment": "between types I and II, as the two conduction edges are nearly level"}, "standard_errors": {}, "definitions": {"valence_offset_eV": "The film's valence edge less the substrate's.", "conduction_offset_eV": "The film's conduction edge less the substrate's.", "work_of_separation_J_per_m2": "The energy to part the interface into two relaxed slabs, with the film still strained.", "shortest_distance_across_A": "The shortest distance between an atom of the substrate and one of the film.", "interface_dipole_eV": "How far joining raises the film's levels against the substrate's, from where a common vacuum level puts them."}, "search": ["the learned potential PET-MAD, with D3's dispersion, relaxed 32 placings of 2 pairs of endings, and has a work of separation of 0.78 J/m² for this one", "AlInAs₂ ends, before relaxing and in one cell of its face, in AlAs, InAs at 2.1 Å", "BaTe₂ ends, before relaxing and in one cell of its face, in Te, Ba at 0.6 Å, Te at 1.3 Å, Te at 2.8 Å", "AlInAs₂'s indices are on its ordered cell's axes, and its (100) is the (110) face of its parent zincblende"], "other_endings": ["in the same DFT with AlInAs₂ ending in InAs, AlAs at 2.1 Å, which ranks 0.10 J/m² behind: valence offset +0.28 eV, conduction offset −0.04 eV, dipole −0.48 eV and work of separation 0.66 J/m², with a bare ionisation energy of 5.33 eV for AlInAs₂ and Te–As nearest across (its joined cell's furthest atom, of Te, moved 0.86 Å; less sure, for next to no gap in the joined cell, states deep in a bare slab's gap and a rearranged bare slab)"], "bonding": "shortest distance across 2.58 Å (Te–Al, the film's atom first); contacts within 1.17 times their covalent radii and 0.7 Å of both atoms' shortest: Te–Al 2.5 per nm² at 2.58–2.62 Å, Te–As 0.8 per nm² at 2.74 Å, Ba–As 3.3 per nm² at 3.19–3.45 Å", "structure": {"cell_A": [[4.14, 5.898, 0.0], [-12.419, 11.796, 0.0], [0.0, 0.0, 60.48]], "symbols": "In As Al As In As Al As In As Al As In As Al As In As Al As In As Al As In As Al As In As Al As In As Al As In As Al As In As Al As In As Al As In As Al As In As Al As In As Al As In As Al As In As Al As In As Al As In As Al As In As Al As In As Al As In As Al As In As Al As In As Al As In As Al As In As Al As In As Al As In As Al As In As Al As In As Al As Te Ba Te Te Ba Te Te Ba Te Te Ba Te Te Ba Te Te Ba Te Te Ba Te Te Ba Te Te Ba Te Te Ba Te Te Ba Te Te Ba Te Te Ba Te Te Ba Te Te Ba Te Te Ba Te Te Ba Te Te Ba Te Te Ba Te Te Ba Te Te Ba Te Te Ba Te Te Ba Te Te Ba Te", "substrate_atoms": 120, "positions_from_the_learned_potential_A": [[-8.28, 11.36, 7.79], [-10.35, 9.97, 7.14], [-6.21, 14.74, 9.32], [-8.28, 13.4, 9.38], [-8.28, 11.78, 11.48], [-10.35, 10.16, 11.44], [-6.21, 14.75, 13.52], [-8.28, 13.4, 13.52], [-8.28, 11.8, 15.59], [-10.35, 10.2, 15.59], [-6.21, 14.75, 17.66], [-8.28, 13.4, 17.66], [-8.28, 11.8, 19.73], [-10.35, 10.2, 19.73], [-6.21, 14.75, 21.8], [-8.28, 13.4, 21.8], [-8.28, 11.8, 23.87], [-10.35, 10.2, 23.87], [-6.2, 14.72, 25.9], [-8.3, 13.41, 25.94], [-8.26, 11.83, 28.06], [-10.32, 10.22, 27.89], [-6.23, 14.81, 29.94], [-8.17, 13.27, 30.23], [-4.14, 5.46, 7.79], [-2.07, 9.97, 7.14], [-2.07, 8.85, 9.32], [-4.14, 7.5, 9.38], [-4.14, 5.88, 11.48], [-2.07, 10.16, 11.44], [-2.07, 8.85, 13.52], [-4.14, 7.5, 13.52], [-4.14, 5.9, 15.59], [-2.07, 10.2, 15.59], [-2.07, 8.85, 17.66], [-4.14, 7.5, 17.66], [-4.14, 5.9, 19.73], [-2.07, 10.2, 19.73], [-2.07, 8.85, 21.8], [-4.14, 7.5, 21.8], [-4.14, 5.9, 23.87], [-2.07, 10.2, 23.87], [-2.07, 8.82, 25.94], [-4.14, 7.48, 25.94], [-4.17, 5.88, 28.03], [-2.11, 10.19, 27.97], [-2.32, 8.97, 30.1], [-4.19, 7.36, 30.15], [-4.14, 11.36, 7.79], [-6.21, 9.97, 7.14], [-6.21, 8.85, 9.32], [-4.14, 13.4, 9.38], [-4.14, 11.78, 11.48], [-6.21, 10.16, 11.44], [-6.21, 8.85, 13.52], [-4.14, 13.4, 13.52], [-4.14, 11.8, 15.59], [-6.21, 10.2, 15.59], [-6.21, 8.85, 17.66], [-4.14, 13.4, 17.66], [-4.14, 11.8, 19.73], [-6.21, 10.2, 19.73], [-6.21, 8.85, 21.8], [-4.14, 13.4, 21.8], [-4.14, 11.8, 23.87], [-6.21, 10.2, 23.87], [-6.22, 8.82, 25.91], [-4.15, 13.37, 25.95], [-4.18, 11.82, 28.09], [-6.23, 10.18, 27.96], [-6.3, 8.43, 29.66], [-4.26, 13.32, 30.21], [-8.28, 17.25, 7.79], [2.07, 4.08, 7.14], [-10.35, 14.74, 9.32], [0.0, 1.6, 9.38], [-8.28, 17.68, 11.48], [2.07, 4.27, 11.44], [2.07, 2.95, 13.52], [-0.0, 1.6, 13.52], [0.0, 0.0, 15.59], [2.07, 4.3, 15.59], [2.07, 2.95, 17.66], [-0.0, 1.6, 17.66], [0.0, 0.0, 19.73], [2.07, 4.3, 19.73], [2.07, 2.95, 21.8], [-0.0, 1.6, 21.8], [0.0, 0.0, 23.87], [2.07, 4.3, 23.87], [2.04, 2.95, 25.93], [-0.02, 1.6, 25.93], [-8.28, 17.63, 27.95], [2.03, 4.29, 28.03], [-10.28, 14.3, 29.69], [0.03, 1.4, 30.07], [-0.0, 5.46, 7.79], [-2.07, 4.08, 7.14], [-2.07, 2.95, 9.32], [0.0, 7.5, 9.38], [0.0, 5.88, 11.48], [-2.07, 4.27, 11.44], [-2.07, 2.95, 13.52], [-0.0, 7.5, 13.52], [0.0, 5.9, 15.59], [-2.07, 4.3, 15.59], [-2.07, 2.95, 17.66], [-0.0, 7.5, 17.66], [0.0, 5.9, 19.73], [-2.07, 4.3, 19.73], [-2.07, 2.95, 21.8], [-0.0, 7.5, 21.8], [0.0, 5.9, 23.87], [-2.07, 4.3, 23.87], [-2.06, 2.96, 25.94], [0.02, 7.48, 26.03], [0.0, 6.0, 28.27], [-2.04, 4.36, 27.98], [-1.81, 3.01, 30.0], [0.01, 7.86, 30.31], [-1.74, 1.98, 53.34], [-1.84, 5.72, 52.65], [1.63, 5.08, 52.33], [1.35, 2.77, 50.52], [-7.71, 13.52, 49.95], [-2.69, 5.07, 49.24], [-0.55, 6.04, 47.73], [1.79, 3.52, 47.07], [-1.68, 2.56, 46.49], [2.27, 6.22, 44.85], [-1.2, 5.26, 44.27], [1.15, 2.74, 43.61], [-9.17, 15.52, 42.07], [-4.06, 7.1, 41.41], [-0.64, 6.14, 40.83], [-0.82, 3.9, 39.19], [-9.81, 14.73, 38.61], [2.19, 6.32, 37.95], [-2.54, 7.25, 36.44], [-0.35, 4.67, 35.71], [-9.38, 15.6, 35.25], [-9.6, 13.39, 33.57], [-3.74, 6.33, 33.17], [-1.06, 4.22, 32.17], [-4.5, 7.88, 53.34], [-4.6, 11.61, 52.65], [-5.27, 5.08, 52.33], [-1.41, 8.67, 50.52], [1.95, 7.62, 49.95], [-5.45, 10.97, 49.24], [-3.31, 11.94, 47.73], [-0.97, 9.42, 47.07], [-4.44, 8.46, 46.49], [-4.63, 6.22, 44.85], [-3.96, 11.16, 44.27], [-1.61, 8.64, 43.61], [-3.65, 3.72, 42.07], [-6.82, 13.0, 41.41], [-3.4, 12.04, 40.83], [-3.58, 9.79, 39.19], [-0.16, 8.83, 38.61], [-4.71, 6.32, 37.95], [-5.34, 13.12, 36.4], [-3.0, 10.6, 35.72], [0.36, 9.23, 35.08], [-0.04, 7.18, 32.92], [-6.15, 12.5, 32.91], [-2.82, 10.22, 32.3], [-7.26, 13.77, 53.34], [-11.5, 11.61, 52.65], [-8.03, 10.98, 52.33], [-8.31, 8.67, 50.52], [-4.95, 7.62, 49.95], [-8.21, 16.87, 49.24], [-10.21, 11.94, 47.73], [-7.87, 9.42, 47.07], [-7.2, 14.36, 46.49], [-7.39, 12.12, 44.85], [-10.86, 11.16, 44.27], [-8.51, 8.64, 43.61], [-6.41, 9.62, 42.07], [2.84, 7.1, 41.41], [-10.3, 12.04, 40.83], [-6.34, 15.69, 39.19], [-7.05, 8.83, 38.61], [-7.47, 12.22, 37.95], [0.21, 1.35, 36.47], [-9.91, 10.6, 35.68], [-6.47, 9.78, 35.22], [-6.9, 7.55, 33.63], [-0.55, 0.62, 33.13], [-10.35, 10.19, 32.22]], "relaxed_positions_A": [[-8.28, 11.36, 7.79], [-10.35, 9.97, 7.14], [-6.21, 14.74, 9.32], [-8.28, 13.4, 9.38], [-8.28, 11.78, 11.48], [-10.35, 10.16, 11.44], [-6.21, 14.75, 13.52], [-8.28, 13.4, 13.52], [-8.28, 11.8, 15.59], [-10.35, 10.2, 15.59], [-6.21, 14.75, 17.66], [-8.28, 13.4, 17.66], [-8.28, 11.8, 19.73], [-10.35, 10.2, 19.73], [-6.21, 14.75, 21.8], [-8.28, 13.4, 21.8], [-8.28, 11.8, 23.87], [-10.35, 10.2, 23.87], [-6.2, 14.72, 25.91], [-8.29, 13.4, 25.95], [-8.27, 11.84, 28.08], [-10.31, 10.21, 27.9], [-6.23, 14.81, 29.96], [-8.2, 13.29, 30.26], [-4.14, 5.46, 7.79], [-2.07, 9.97, 7.14], [-2.07, 8.85, 9.32], [-4.14, 7.5, 9.38], [-4.14, 5.88, 11.48], [-2.07, 10.16, 11.44], [-2.07, 8.85, 13.52], [-4.14, 7.5, 13.52], [-4.14, 5.9, 15.59], [-2.07, 10.2, 15.59], [-2.07, 8.85, 17.66], [-4.14, 7.5, 17.66], [-4.14, 5.9, 19.73], [-2.07, 10.2, 19.73], [-2.07, 8.85, 21.8], [-4.14, 7.5, 21.8], [-4.14, 5.9, 23.87], [-2.07, 10.2, 23.87], [-2.08, 8.83, 25.94], [-4.15, 7.48, 25.94], [-4.17, 5.9, 28.03], [-2.1, 10.2, 27.97], [-2.35, 8.98, 30.08], [-4.19, 7.36, 30.17], [-4.14, 11.36, 7.79], [-6.21, 9.97, 7.14], [-6.21, 8.85, 9.32], [-4.14, 13.4, 9.38], [-4.14, 11.78, 11.48], [-6.21, 10.16, 11.44], [-6.21, 8.85, 13.52], [-4.14, 13.4, 13.52], [-4.14, 11.8, 15.59], [-6.21, 10.2, 15.59], [-6.21, 8.85, 17.66], [-4.14, 13.4, 17.66], [-4.14, 11.8, 19.73], [-6.21, 10.2, 19.73], [-6.21, 8.85, 21.8], [-4.14, 13.4, 21.8], [-4.14, 11.8, 23.87], [-6.21, 10.2, 23.87], [-6.22, 8.83, 25.91], [-4.14, 13.36, 25.95], [-4.16, 11.82, 28.09], [-6.22, 10.2, 27.97], [-6.28, 8.44, 29.66], [-4.24, 13.32, 30.23], [-8.28, 17.25, 7.79], [2.07, 4.08, 7.14], [-10.35, 14.74, 9.32], [0.0, 1.6, 9.38], [-8.28, 17.68, 11.48], [2.07, 4.27, 11.44], [2.07, 2.95, 13.52], [0.0, 1.6, 13.52], [0.0, 0.0, 15.59], [2.07, 4.3, 15.59], [2.07, 2.95, 17.66], [0.0, 1.6, 17.66], [0.0, 0.0, 19.73], [2.07, 4.3, 19.73], [2.07, 2.95, 21.8], [0.0, 1.6, 21.8], [0.0, 0.0, 23.87], [2.07, 4.3, 23.87], [2.04, 2.95, 25.93], [-0.01, 1.59, 25.94], [-8.27, 17.62, 27.96], [2.03, 4.3, 28.03], [-10.31, 14.31, 29.7], [0.02, 1.39, 30.1], [-0.0, 5.46, 7.79], [-2.07, 4.08, 7.14], [-2.07, 2.95, 9.32], [0.0, 7.5, 9.38], [0.0, 5.88, 11.48], [-2.07, 4.27, 11.44], [-2.07, 2.95, 13.52], [0.0, 7.5, 13.52], [0.0, 5.9, 15.59], [-2.07, 4.3, 15.59], [-2.07, 2.95, 17.66], [0.0, 7.5, 17.66], [0.0, 5.9, 19.73], [-2.07, 4.3, 19.73], [-2.07, 2.95, 21.8], [0.0, 7.5, 21.8], [0.0, 5.9, 23.87], [-2.07, 4.3, 23.87], [-2.05, 2.97, 25.94], [0.02, 7.49, 26.04], [0.01, 6.0, 28.25], [-2.04, 4.38, 27.97], [-1.81, 3.02, 29.98], [-0.0, 7.9, 30.28], [-1.74, 1.96, 53.33], [-1.84, 5.7, 52.64], [1.63, 5.06, 52.32], [1.35, 2.76, 50.52], [-7.7, 13.5, 49.94], [-2.69, 5.06, 49.23], [-0.55, 6.03, 47.73], [1.79, 3.51, 47.07], [-1.68, 2.55, 46.48], [2.27, 6.2, 44.84], [-1.2, 5.24, 44.26], [1.15, 2.73, 43.6], [-9.16, 15.5, 42.06], [-4.06, 7.08, 41.4], [-0.64, 6.12, 40.82], [-0.82, 3.88, 39.18], [-9.81, 14.72, 38.6], [2.19, 6.3, 37.94], [-2.53, 7.26, 36.44], [-0.34, 4.67, 35.71], [-9.37, 15.59, 35.26], [-9.59, 13.4, 33.56], [-3.74, 6.32, 33.16], [-0.97, 4.2, 32.17], [-4.5, 7.86, 53.33], [-4.6, 11.6, 52.64], [-5.27, 5.06, 52.32], [-1.41, 8.66, 50.52], [1.95, 7.6, 49.94], [-5.45, 10.95, 49.23], [-3.31, 11.92, 47.73], [-0.97, 9.4, 47.07], [-4.44, 8.44, 46.48], [-4.63, 6.2, 44.84], [-3.96, 11.14, 44.26], [-1.61, 8.62, 43.6], [-3.65, 3.7, 42.06], [-6.82, 12.98, 41.4], [-3.4, 12.02, 40.82], [-3.58, 9.78, 39.18], [-0.15, 8.82, 38.6], [-4.71, 6.3, 37.94], [-5.35, 13.12, 36.38], [-3.01, 10.61, 35.72], [0.36, 9.19, 35.0], [-0.09, 7.15, 32.92], [-6.15, 12.44, 32.9], [-2.85, 10.21, 32.3], [-7.26, 13.76, 53.33], [-11.5, 11.6, 52.64], [-8.03, 10.96, 52.32], [-8.31, 8.66, 50.52], [-4.95, 7.6, 49.94], [-8.21, 16.85, 49.23], [-10.21, 11.92, 47.73], [-7.87, 9.4, 47.07], [-7.2, 14.34, 46.48], [-7.39, 12.1, 44.84], [-10.86, 11.14, 44.26], [-8.51, 8.62, 43.6], [-6.41, 9.6, 42.06], [2.84, 7.08, 41.4], [-10.3, 12.02, 40.82], [-6.34, 15.68, 39.18], [-7.05, 8.82, 38.6], [-7.47, 12.2, 37.94], [0.22, 1.35, 36.47], [-9.89, 10.6, 35.69], [-6.46, 9.78, 35.23], [-6.9, 7.56, 33.61], [-0.56, 0.59, 33.13], [-10.32, 10.17, 32.26]], "largest_force_eV_per_A": 0.058}, "notes_on_the_results": {"warnings": ["Alone, the slab of BaTe₂ carries a field, by which its bare levels were moved 0.14 eV.", "Alone, the slab of BaTe₂ has states deep in its gap, as a face that isn't fully reconstructed does. Its bare levels, the dipole and the work may therefore be far from a real surface's, and so may the line-up where the crystals hardly bond.", "The joined cell has next to no gap in r²SCAN, so the offsets depend on how the states there are filled.", "Alone, the slab of BaTe₂ has rearranged, moving an atom of Te by 2.2 Å. Its bare levels are that slab's, and the work is measured against it."]}, "run_times": ["structure search with the learned potential PET-MAD and D3 (192 atoms): 246 s on 16 vCPUs (AMD EPYC).", "r²SCAN+rVV10 potentials and edges of a bulk crystal in our DFT code, 2 runs (4 to 6 atoms): 4 to 13 s each on 16 vCPUs (AMD EPYC, Intel Xeon).", "HSE06 band edges of a bulk crystal in our DFT code, 2 runs (4 to 6 atoms): 7 to 25 s each on 16 vCPUs (AMD EPYC).", "r²SCAN+rVV10 relaxation of a slab in our DFT code, 5 runs (72 to 192 atoms): 139 to 2,684 s each on 16 vCPUs (Intel Xeon).", "r²SCAN+rVV10 single point of a slab in our DFT code, 5 runs (72 to 192 atoms): 213 to 935 s each on 16 vCPUs (AMD EPYC, Intel Xeon)."]}